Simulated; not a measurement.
{"material": "Fm-3m Co₂MnSi(111) on Fm-3m CdF₂(111)", "family": "metals on semiconductors and insulators", "design": {"substrate": "CdF2", "film": "Co2MnSi", "fit": 1}, "method": "One abrupt interface between two stoichiometric slabs in vacuum, at 0 K, with the film strained to the substrate. Indices are on the axes of each space group's standard setting. Each crystal was relaxed beforehand in r²SCAN+rVV10 in VASP. The learned potential PET-MAD ranked its faces and endings, and with D3 chose the arrangement, and but for magnetic metals and some other magnets set the film's thinning and inner displacements and each slab's far face, which DFT holds as they are. r²SCAN+rVV10 in our DFT code (PAW, 480 eV, dipole correction) relaxed up to 6 Å on each side of the interface, and the same atoms of each slab alone, for up to three pairs of endings. The values are those of the pair with the highest work of separation less the cost of its two cuts, which is the potential's less what the bare slabs gain in DFT. Band edges are those of the unstrained bulk crystals in HSE06, plus any spin–orbit shift from r²SCAN in VASP, lined up by the atoms' potentials in each slab's middle, and followed to the interface along any field there.", "check_against_measurements": {"summary": "The barriers were compared with published measurements on 249 pairs, whatever face was measured and with a pair's two barriers related by its measured gap, and were 0.45 eV off for electrons and 0.53 for holes (root mean square), with the largest misses on wide gaps. Their differences between two substrates under one metal beat predicting none, though for electrons only narrowly without the gaps of over 5 eV, but those between two metals on one substrate didn't: they were 0.44 eV off against 0.38, though 70% of those measured at 0.2 eV or more had the right sign. The works were compared with those of 62 pairs, mostly from liquid drops on ceramics or glass and then raised by 28% (the median by which the solid metals' calculated surface energies exceed their liquids' measured surface tensions), and were 0.76 J/m² too high on average, most of all on nitrides, SiC and diamond, and their differences were worse than predicting none (1.04 against 0.54 J/m²). The dipole is unchecked. Where two metals' barriers were calculated to differ by 0.65 eV or more, the measured difference was typically a third of that, so a ranking of metals is the calculation's, and may not hold in real contacts. The 25 electron barriers that were calculated at 0.6 eV or less, with 1.5 eV or more for holes, were 0.5 eV too low on average. About a fifth of the library was added after this comparison: most of its magnets, ordered alloys and semimetals, every crystal of over 24 atoms, and those with Pr, Nd or a noble gas. Eleven electron barriers with those metals, seven of them Cr's, were then 0.77 eV off, or 0.43 without Cr on BN, which was 2.2 eV too low. Three more were stopped unfinished.", "properties": {"electron barrier": {"bar": "missed, with an error in a change of substrate of 0.63 eV, against a bar of 0.40 and 1.31 for predicting no change", "least_change_taken_as_resolved": "0.65 eV"}, "hole barrier": {"bar": "missed, with an error in a change of substrate of 0.80 eV, against a bar of 0.40 and 1.71 for predicting no change", "least_change_taken_as_resolved": "0.8 eV"}}, "failed": {"a barrier's change between two metals on one substrate": "an error of 0.44 eV, against a bar of 0.40 and 0.38 for predicting no change", "work of separation": "an error in a change of 1.04 J/m², against a bar of 0.45 and 0.54 for predicting no change"}}, "known_limit": "Against measurements of liquid metals on crystals with a gap, this method's works of separation did worse than predicting no change. They are those of ideal, clean faces, and can be many times the measured ones, above all on diamond, SiC and nitrides. Our DFT code often warns that a k-mesh, which is shifted off Γ, lacks the crystal's symmetry. For 107 bulk crystals with that warning, the HSE06 gaps were within 0.1 eV of VASP's. Its effect on the slabs is untested.", "warnings": ["Nothing tests how far the two crystals would react in time, or whether this interface could be grown. Other faces, endings or oxygen contents can give very different values."], "caution": "Some of these results are doubtful; see the notes after them.", "substrate": {"formula": "CdF2", "space_group": "Fm-3m", "lattice_lengths_A": [5.378, 5.378, 5.378], "face": "(111)", "cells_in_the_ending": 1, "outer_planes_before_relaxing": "F, Cd at 0.8 Å, F at 1.6 Å", "on_the_relaxed_bare_face": "each element's outermost atom lies at a depth of 0.0 Å for F and 0.8 Å for Cd", "hse06_gap_eV": 5.22, "r2scan_rvv10_gap_without_spin_orbit_coupling_eV": 3.74, "spin_orbit_coupling_included": true, "bare_ionisation_energy_eV": 9.61, "bare_electron_affinity_eV": 4.38}, "film": {"formula": "Co2MnSi", "space_group": "Fm-3m", "lattice_lengths_A": [5.573, 5.573, 5.573], "face": "(111)", "cells_in_the_ending": 1, "outer_planes_before_relaxing": "Mn, Co at 0.8 Å, Si at 1.6 Å, Co at 2.4 Å", "on_the_relaxed_bare_face": "each element's outermost atom lies at a depth of 0.0 Å for Mn, 1.1 Å for Co and 1.8 Å for Si", "note": "The lattice lengths are the unstrained crystal's, and the bare levels the strained film's.", "bare_work_function_eV": 3.92}, "fit": "1 cell of Co₂MnSi(111) on 1 of CdF₂(111), with [1-10] along [10-1], in 12.5 Å² and 34 atoms; the film is strained by −3.5% and −3.5% in the plane and +3.8% along its normal", "values": {"electron_barrier_eV": 0.19, "hole_barrier_eV": 5.04, "work_of_separation_J_per_m2": 1.47, "shortest_distance_across_A": 1.99, "interface_dipole_eV": -0.65}, "standard_errors": {"electron_barrier_eV": 0.2, "hole_barrier_eV": 0.2, "interface_dipole_eV": 0.2}, "definitions": {"electron_barrier_eV": "The substrate's conduction edge less the Fermi level.", "hole_barrier_eV": "The Fermi level less the substrate's valence edge.", "work_of_separation_J_per_m2": "The energy to part the interface into two relaxed slabs, with the film still strained.", "shortest_distance_across_A": "The shortest distance between an atom of the substrate and one of the film.", "interface_dipole_eV": "How far joining raises the film's levels against the substrate's, from where a common vacuum level puts them.", "standard_errors": "Rough allowances for tied endings, a field in a slab, charge in r²SCAN's bands or a semimetal's gap on the k-mesh. They aren't statistical, and leave out the method's own error."}, "search": ["the learned potential PET-MAD, with D3's dispersion, relaxed 48 placings of 3 pairs of endings, and has a work of separation of 1.99 J/m² for this one", "CdF₂ ends, before relaxing and in one cell of its face, in F, Cd at 0.8 Å, F at 1.6 Å", "Co₂MnSi ends, before relaxing and in one cell of its face, in Mn, Co at 0.8 Å, Si at 1.6 Å, Co at 2.4 Å", "the potential has no spin, and was given Ni in place of Co", "in the search, ferromagnetic Co₂MnSi kept its bulk's structure throughout"], "other_endings": ["in the same DFT with Co₂MnSi ending in Si, Co at 0.8 Å, Mn at 1.6 Å, Co at 2.4 Å, which ranks 0.22 J/m² behind: electron barrier 0.10 eV, hole barrier 5.13 eV, dipole +0.54 eV and work of separation 1.14 J/m², with a bare work function of 5.02 eV for Co₂MnSi and Si–F nearest across (its joined cell's furthest atom, of Si, moved 0.31 Å; less sure, for charge in r²SCAN's own bands)", "in the same DFT with Co₂MnSi ending in Co, Mn at 0.8 Å, Co at 1.6 Å, Si at 2.4 Å, which ranks 0.26 J/m² behind: electron barrier 0.09 eV, hole barrier 5.13 eV, dipole −0.82 eV and work of separation 1.42 J/m², with a bare work function of 3.65 eV for Co₂MnSi and Co–F nearest across (its joined cell's furthest atom, of Co, moved 0.14 Å; less sure, for charge in r²SCAN's own bands)"], "bonding": "shortest distance across 1.99 Å (Mn–F, the film's atom first); contacts within 1.17 times their covalent radii and 0.7 Å of both atoms' shortest: Mn–F 8.0 per nm² at 1.99 Å", "structure": {"cell_A": [[3.803, 0.0, 0.0], [-1.902, 3.294, 0.0], [0.0, 0.0, 44.8]], "symbols": "F Cd F F Cd F F Cd F F Cd F F Cd F F Cd F Co Si Co Mn Co Si Co Mn Co Si Co Mn Co Si Co Mn", "substrate_atoms": 18, "positions_from_the_learned_potential_A": [[0.0, 0.0, 6.68], [1.91, 1.1, 7.46], [0.0, 2.2, 8.25], [1.9, 1.1, 9.8], [0.0, 2.2, 10.56], [1.9, 3.29, 11.34], [-0.0, 2.2, 12.88], [-1.9, 3.29, 13.66], [1.9, 1.1, 14.43], [-1.9, 3.29, 15.99], [1.9, 1.1, 16.76], [-0.0, 2.2, 17.54], [1.9, 1.1, 19.14], [0.0, 2.19, 19.81], [1.9, 3.29, 20.67], [0.0, 2.19, 22.25], [0.0, 0.0, 22.92], [1.9, 1.1, 23.69], [1.91, 1.1, 38.12], [0.01, 2.2, 37.29], [0.01, 0.0, 36.45], [1.91, 1.1, 35.62], [0.01, 2.2, 34.78], [0.01, 0.0, 33.94], [1.91, 1.1, 33.11], [0.01, 2.2, 32.27], [0.01, 0.0, 31.44], [1.91, 1.1, 30.6], [0.01, 2.2, 29.77], [0.01, 0.0, 28.93], [1.91, 1.1, 28.1], [0.01, 2.2, 27.26], [0.01, 0.0, 26.43], [1.91, 1.1, 25.59]], "relaxed_positions_A": [[0.0, 0.0, 6.68], [1.91, 1.1, 7.46], [0.0, 2.2, 8.25], [1.9, 1.1, 9.8], [0.0, 2.2, 10.56], [1.9, 3.29, 11.34], [0.0, 2.2, 12.88], [-1.9, 3.29, 13.66], [1.9, 1.1, 14.43], [-1.9, 3.29, 15.99], [1.9, 1.1, 16.76], [0.0, 2.2, 17.54], [1.9, 1.1, 19.09], [0.0, 2.2, 19.84], [1.9, 3.29, 20.64], [0.0, 2.2, 22.18], [0.0, 0.0, 22.94], [1.9, 1.1, 23.66], [1.9, 1.1, 38.22], [-0.0, 2.2, 37.38], [-0.0, 0.0, 36.55], [1.9, 1.1, 35.71], [-0.0, 2.2, 34.88], [-0.0, 0.0, 34.04], [1.9, 1.1, 33.21], [-0.0, 2.2, 32.37], [-0.0, 0.0, 31.54], [1.9, 1.1, 30.73], [-0.0, 2.2, 29.93], [-0.0, 0.0, 29.09], [1.9, 1.1, 28.22], [0.0, 2.2, 27.48], [0.0, 0.0, 26.66], [1.9, 1.1, 25.65]], "largest_force_eV_per_A": 0.02}, "notes_on_the_results": {"warnings": ["The Fermi level has reached r²SCAN's own conduction band, whose carriers hold it back, so the barriers are less sure. The edges are read just behind the relaxed atoms."]}, "run_times": ["structure search with the learned potential PET-MAD and D3 (34 atoms): 79 s on 16 vCPUs (AMD EPYC).", "r²SCAN+rVV10 potentials and edges of a bulk crystal in our DFT code (3 atoms): 8 s on 16 vCPUs (AMD EPYC).", "HSE06 band edges of a bulk crystal in our DFT code (3 atoms): 5 s on 16 vCPUs (AMD EPYC).", "r²SCAN+rVV10 relaxation of a slab in our DFT code, 7 runs (16 to 34 atoms): 19 to 839 s each on 16 vCPUs (AMD EPYC, Intel Xeon).", "r²SCAN+rVV10 single point of a slab in our DFT code, 7 runs (16 to 34 atoms): 20 to 368 s each on 16 vCPUs (AMD EPYC, Intel Xeon)."]}